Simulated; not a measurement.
{"series": "Adsorption of the hydrides of group 15 on a free monolayer of MoS₂", "what_changes": "the element", "about": "These values are gathered from the members' own records, and the series may have further members that aren't given here. A pair of members is compared in the methods that have both. The methods disagree on it if two put it in opposite orders, each by more than any stated margin, and it's otherwise too close to tell if one is within that margin. Signs are counted likewise. A percentage is null where the mean size is within the margin. Agreement between methods doesn't show that they're right.", "quantities": [{"quantity": "adsorption energy, in eV", "methods_and_checks": ["Plane-wave PAW DFT, with one adsorbate in a periodic slab's cell. A learned potential proposed the poses, r²SCAN+rVV10 relaxed the best, and the other functionals took its lowest structure, which they relaxed again on metals and left as it was elsewhere, so another form may be lower in them. Each value is for the lowest structure found in which the adsorbate stays whole, counted from the clean slab and the free adsorbate, and is negative for binding. A member that reacted in every start, or in effect in its lowest structure, is missing. Reactions weren't searched for and no barrier was calculated, so a member with no remark on a lower product may be only metastable too. Members can also differ in their cell, as each one's coverage shows, and unlike surfaces in their slab's thickness and in how fully they're ended."], "members": [{"member": "NH3", "note": "0.7 per nm²; no bond to the surface; its class is unchecked against measurements", "r²SCAN+rVV10": -0.17, "rev-vdW-DF2": -0.17, "RPBE-D3": -0.15, "HSE06-D3": -0.19, "ωB97M-V": -0.18}, {"member": "PH3", "note": "0.7 per nm²; no bond to the surface; its class is unchecked against measurements", "r²SCAN+rVV10": -0.18, "rev-vdW-DF2": -0.19, "RPBE-D3": -0.2, "HSE06-D3": -0.29, "ωB97M-V": -0.22}, {"member": "AsH3", "note": "0.7 per nm²; no bond to the surface; its class is unchecked against measurements", "r²SCAN+rVV10": -0.19, "rev-vdW-DF2": -0.19, "RPBE-D3": -0.23, "HSE06-D3": -0.33, "ωB97M-V": -0.23}], "agreement": {"margin": 0.05, "all methods": {"on_each_member's_sign": {"agree": 3, "disagree": 0}, "on_each_pair's_order": {"agree": 0, "disagree": 0, "too_close_to_tell": 3}}, "rev-vdW-DF2 against r²SCAN+rVV10": {"on_each_member's_sign": {"agree": 3, "disagree": 0}, "on_each_pair's_order": {"agree": 0, "disagree": 0, "too_close_to_tell": 3}, "mean_difference": -0.00333, "mean_absolute_difference_as_percent_of_the_mean_size": 1.9, "mean_absolute_difference_in_changes_between_members_as_percent_of_their_mean_size": null}, "RPBE-D3 against r²SCAN+rVV10": {"on_each_member's_sign": {"agree": 3, "disagree": 0}, "on_each_pair's_order": {"agree": 0, "disagree": 0, "too_close_to_tell": 3}, "mean_difference": -0.0133, "mean_absolute_difference_as_percent_of_the_mean_size": 14.8, "mean_absolute_difference_in_changes_between_members_as_percent_of_their_mean_size": null}, "HSE06-D3 against r²SCAN+rVV10": {"on_each_member's_sign": {"agree": 3, "disagree": 0}, "on_each_pair's_order": {"agree": 0, "disagree": 0, "too_close_to_tell": 3}, "mean_difference": -0.09, "mean_absolute_difference_as_percent_of_the_mean_size": 50.0, "mean_absolute_difference_in_changes_between_members_as_percent_of_their_mean_size": null}, "ωB97M-V against r²SCAN+rVV10": {"on_each_member's_sign": {"agree": 3, "disagree": 0}, "on_each_pair's_order": {"agree": 0, "disagree": 0, "too_close_to_tell": 3}, "mean_difference": -0.03, "mean_absolute_difference_as_percent_of_the_mean_size": 16.7, "mean_absolute_difference_in_changes_between_members_as_percent_of_their_mean_size": null}}}]}